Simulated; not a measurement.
{"subject": "Diffusion of P in place of Al, with one Al vacancy, along the Σ3 (112)[1-10] symmetric tilt boundary of RhAl (CsCl type)", "series": ["Vacancies, alone or with a guest, diffusing along the Σ3 (112)[1-10] symmetric tilt boundary of RhAl (CsCl type), in which the moving element changes", "Diffusion of P in place of Al, with one Al vacancy, along grain boundaries of RhAl (CsCl type), in which the boundary changes"], "method": "Plane-wave PAW r²SCAN, at a cutoff of 450 eV, with no spin–orbit coupling, zero-point energy, tunnelling or entropy. The periodic cell has 192 sites and one defect, 9.9 Å from its images. Its size is fixed, as are the atoms at its second boundary, 14.8 Å away. The perfect crystal's cell has 128 sites, and meshes that are about as dense. A learned potential proposed the defect's forms and the hops between them, some of several atoms at once, within about 4.5 Å of the boundary. An optimiser of ours then relaxed on r²SCAN's forces the forms that might be lowest, and the forms and saddles of the lowest routes, aiming at 0.03 eV/Å, on 4 k-points and with a Gaussian smearing of 0.25 eV. Those runs had no spin. It passed by those of the host's hops that the potential, corrected by the case's DFT results, put about 0.3 eV or more under their route's top. Hops in which atoms pass from site to site in a ring round the cell, or that take an antisite about half its width from the rest of the defect, were left out. Each relaxed hop was traced from end to end, in steps that move no atom by more than about 1 Å, so a short one may have no points but its ends and its top. No frequencies were calculated. Each energy is a single point on 22 k-points, with a search for lower electronic states, extrapolated from a smearing of 0.15 eV. There the program solves a few k-points and interpolates to the rest, and the search's trials take a coarser mesh. The other methods are such single points on r²SCAN's deciding structures, on 22 k-points, scaled to their own volume of RhAl: PBEsol (360 eV, lengths × 0.9977) and RPBE (360 eV, lengths × 1.0142). Lengths, charges and moments are r²SCAN's. A route is a chain of hops that carries P on without end, at least partly along the named direction, and its migration barrier is its highest point over that defect's lowest form. A guest and its vacancy or extra atom travel together, within about half the cell's width, so routes on which they part are left out. Of the host's atoms only Al was sent from site to site, so forms and routes with antisites weren't sought, though any that turned up count. They could raise or lower the barrier. Each migration barrier counts from the lowest state in its own cell, so where the boundary binds the mover it can have a higher one than the crystal and still carry more.", "known_errors": "In random cases without a gap, a second search, twice as hard and on another potential, changed the easiest direction's value by 0.03 eV on average (2% of the mean value), and by over 0.1 eV in 4 of 32, and the other direction's by 0.02 eV on average (1% of the mean value), and by over 0.1 eV in 3 of 32. In tests, mostly of metals' grain boundaries, a new search in a cell of about twice the area changed the easiest direction's value by 0.15 eV on average (8% of the mean value), and by over 0.1 eV in 7 of 12, and the other direction's by 0.13 eV on average (6% of the mean value), and by over 0.1 eV in 3 of 11. One ordered boundary or interface at 0 K isn't a real one, which is more disordered and has many routes. ", "lab_check": "Too few measurements could be compared to pass or fail our migration barriers in conducting compounds. The mean error of r²SCAN was 1.56 eV for 3 loosely measured activation energies of guests in films of TiN (205% of their size, with all of ours too high). Such measurements disagree widely, and a film may have open gaps between its grains.", "clean_boundary": {"method": "r²SCAN", "crystal": "CsCl type", "sigma": 3, "disorientation_deg": 60.0, "energy_J_m2": 0.646, "excess_volume_A": 0.18, "work_of_separation_J_m2": 3.93, "roomiest_hole_radius_A": 1.9, "roomiest_hole_radius_in_the_bulk_A": 1.67, "repeat_in_coincidence_cells": 1, "found_by": "A search of 1,212 trials on interatomic potentials, ranked by the learned PET-MAD, varied the grains' slide, the boundary's number of atoms and its repeat, at the crystal's composition. r²SCAN relaxed the lowest candidates, and this is the lowest of those that ended soundly, or the simplest that ties with it."}, "in_the_perfect_crystal": [{"defect": "P in place of Al, with one Al vacancy", "searched": {"PET-MAD": {"starts": 20, "forms": 4, "paths": 5}, "r²SCAN": {"forms": 2, "paths": 2}}, "forms": [{"form": "A", "P": {"neighbours_A": {"Rh": [2.44, 2.44, 2.44, 2.45, 2.57, 2.57, 2.57, 2.58], "Al": [3.03, 3.03, 3.03, 3.03, 3.15]}, "next_atom_beyond_those_A": 4.09, "Voronoi_volume_A3": 12.8, "from_the_nearest_Al_site_A": 0.12, "Bader_charge_e": -0.15}, "emptiest_Al_site_before_it_was_emptied": {"neighbours_A": {"Rh": [2.58, 2.58, 2.58, 2.58, 2.58, 2.58, 2.58, 2.58], "Al": [2.98, 2.98, 2.98, 2.98, 2.98, 2.98]}, "next_atom_beyond_those_A": 4.21, "Voronoi_volume_A3": 13.2}, "nearest_atom_to_that_site_now_A": 2.56, "P_to_that_A": 2.86, "over_the_lowest_form_eV": {"r²SCAN": 0.0}}, {"form": "B", "P": {"neighbours_A": {"Rh": [2.46, 2.46, 2.51, 2.51, 2.51, 2.51, 2.53, 2.54], "Al": [3.01, 3.01, 3.02, 3.02, 3.06, 3.07]}, "next_atom_beyond_those_A": 4.18, "Voronoi_volume_A3": 12.5, "from_the_nearest_Al_site_A": 0.04, "Bader_charge_e": -0.17}, "emptiest_Al_site_before_it_was_emptied": {"neighbours_A": {"Rh": [2.58, 2.58, 2.58, 2.58, 2.58, 2.58, 2.58, 2.58], "Al": [2.98, 2.98, 2.98, 2.98, 2.98, 2.98]}, "next_atom_beyond_those_A": 4.21, "Voronoi_volume_A3": 13.2}, "nearest_atom_to_that_site_now_A": 2.58, "P_to_that_A": 4.17, "over_the_lowest_form_eV": {"r²SCAN": 0.44}}], "main_hops": [{"hop": 1, "between_forms": ["A", "A"], "atoms_that_move_A": [["P", 2.74]], "P_at_the_top": {"neighbours_A": {"Rh": [2.17, 2.17, 2.17, 2.17]}, "next_atom_beyond_those_A": 3.34, "Voronoi_volume_A3": 15.8, "Bader_charge_e": 0.34}, "top_over_its_two_ends_eV": {"r²SCAN": [1.12, 1.12]}, "top_over_the_lowest_form_eV": {"r²SCAN": 1.12}}, {"hop": 2, "between_forms": ["A", "B"], "atoms_that_move_A": [["Al", 2.87]], "Al_at_the_top": {"neighbours_A": {"Rh": [2.27, 2.28, 2.31, 2.31]}, "next_atom_beyond_those_A": 3.23, "Voronoi_volume_A3": 16.9, "Bader_charge_e": 2.04}, "top_over_its_two_ends_eV": {"r²SCAN": [2.43, 1.99]}, "top_over_the_lowest_form_eV": {"r²SCAN": 2.43}}], "lowest_route_in_any_direction": {"hops_in_a_repeat": 5, "repeat_A": 2.98, "highest_hop": 2, "migration_barrier_eV": {"r²SCAN": 2.43, "PBEsol": 2.34, "RPBE": 2.13}}}], "at_the_boundary": [{"defect": "P in place of Al, with one Al vacancy", "searched": {"PET-MAD": {"starts": 76, "forms": 48, "paths": 108}, "r²SCAN": {"forms": 14, "paths": 9, "further_tops_looked_at": 5}}, "forms": [{"form": "A", "P": {"height_A": 0.0, "neighbours_A": {"Rh": [2.34, 2.35, 2.41, 2.41], "Al": [2.6, 2.6]}, "next_atom_beyond_those_A": 3.32, "Voronoi_volume_A3": 15.9, "from_the_nearest_Al_site_A": 1.43, "Bader_charge_e": -0.3}, "emptiest_Al_site_before_it_was_emptied": {"height_A": 1.34, "neighbours_A": {"Rh": [2.56, 2.56, 2.56, 2.57, 2.6, 2.64, 2.64], "Al": [2.68, 2.93, 2.93, 2.96, 3.03, 3.03]}, "next_atom_beyond_those_A": 3.73, "Voronoi_volume_A3": 13.7}, "nearest_atom_to_that_site_now_A": 1.43, "P_to_that_A": 1.43, "over_the_lowest_form_eV": {"r²SCAN": 0.0}}, {"form": "B", "P": {"height_A": 1.49, "neighbours_A": {"Rh": [2.4, 2.43, 2.43, 2.43, 2.46, 2.64, 2.66], "Al": [2.74, 2.94, 2.94]}, "next_atom_beyond_those_A": 3.15, "Voronoi_volume_A3": 13.0, "from_the_nearest_Al_site_A": 0.15, "Bader_charge_e": -0.25}, "emptiest_Al_site_before_it_was_emptied": {"height_A": 3.73, "neighbours_A": {"Rh": [2.5, 2.57, 2.59, 2.59, 2.59, 2.59, 2.59, 2.59], "Al": [2.96, 2.97, 2.97, 2.99, 2.99, 3.0]}, "next_atom_beyond_those_A": 4.16, "Voronoi_volume_A3": 13.2}, "nearest_atom_to_that_site_now_A": 2.45, "P_to_that_A": 2.84, "over_the_lowest_form_eV": {"r²SCAN": 0.13}}, {"form": "C", "P": {"height_A": 1.42, "neighbours_A": {"Rh": [2.34, 2.41, 2.43, 2.49, 2.59, 2.61, 2.67], "Al": [2.7, 2.94]}, "next_atom_beyond_those_A": 3.03, "Voronoi_volume_A3": 13.3, "from_the_nearest_Al_site_A": 0.22, "Bader_charge_e": -0.25}, "emptiest_Al_site_before_it_was_emptied": {"height_A": 2.48, "neighbours_A": {"Rh": [2.53, 2.53, 2.57, 2.59, 2.62, 2.62, 2.62, 2.62], "Al": [2.93, 2.93, 2.99, 2.99, 3.01, 3.03]}, "next_atom_beyond_those_A": 4.21, "Voronoi_volume_A3": 13.3}, "nearest_atom_to_that_site_now_A": 2.49, "P_to_that_A": 2.73, "over_the_lowest_form_eV": {"r²SCAN": 0.15}}, {"form": "D", "P": {"height_A": 2.29, "neighbours_A": {"Rh": [2.31, 2.37, 2.39, 2.4, 2.55, 2.7, 2.73, 2.8]}, "next_atom_beyond_those_A": 2.94, "Voronoi_volume_A3": 13.0, "from_the_nearest_Al_site_A": 0.25, "Bader_charge_e": -0.08}, "emptiest_Al_site_before_it_was_emptied": {"height_A": 1.34, "neighbours_A": {"Rh": [2.56, 2.56, 2.56, 2.57, 2.6, 2.64, 2.64], "Al": [2.68, 2.93, 2.93, 2.96, 3.03, 3.03]}, "next_atom_beyond_those_A": 3.73, "Voronoi_volume_A3": 13.7}, "nearest_atom_to_that_site_now_A": 2.36, "P_to_that_A": 2.72, "over_the_lowest_form_eV": {"r²SCAN": 0.2}}, {"form": "E", "P": {"height_A": 0.22, "neighbours_A": {"Rh": [2.41, 2.45, 2.45, 2.46, 2.52, 2.71, 2.72, 2.85]}, "next_atom_beyond_those_A": 3.06, "Voronoi_volume_A3": 13.8, "from_the_nearest_Al_site_A": 0.24, "Bader_charge_e": -0.18}, "emptiest_Al_site_before_it_was_emptied": {"height_A": 2.48, "neighbours_A": {"Rh": [2.53, 2.53, 2.57, 2.59, 2.62, 2.62, 2.62, 2.62], "Al": [2.93, 2.93, 2.99, 2.99, 3.01, 3.03]}, "next_atom_beyond_those_A": 4.21, "Voronoi_volume_A3": 13.3}, "nearest_atom_to_that_site_now_A": 2.48, "P_to_that_A": 2.8, "over_the_lowest_form_eV": {"r²SCAN": 0.55}}, {"form": "F", "P": {"height_A": 2.18, "neighbours_A": {"Rh": [2.33, 2.33, 2.36, 2.46, 2.52, 2.75, 2.76, 2.89]}, "next_atom_beyond_those_A": 2.92, "Voronoi_volume_A3": 13.2, "from_the_nearest_Al_site_A": 0.3, "Bader_charge_e": -0.1}, "emptiest_Al_site_before_it_was_emptied": {"height_A": 0.0, "neighbours_A": {"Rh": [2.57, 2.59, 2.65, 2.65, 2.66, 2.66, 2.66, 2.66], "Al": [3.03, 3.03, 3.03, 3.03, 3.03, 3.03]}, "next_atom_beyond_those_A": 4.21, "Voronoi_volume_A3": 14.2}, "nearest_atom_to_that_site_now_A": 2.61, "P_to_that_A": 2.79, "over_the_lowest_form_eV": {"r²SCAN": 0.95}}, {"form": "G", "P": {"height_A": 2.36, "neighbours_A": {"Rh": [2.35, 2.35, 2.42, 2.42, 2.62, 2.63, 2.63, 2.67]}, "next_atom_beyond_those_A": 2.96, "Voronoi_volume_A3": 12.5, "from_the_nearest_Al_site_A": 0.14, "Bader_charge_e": -0.1}, "emptiest_Al_site_before_it_was_emptied": {"height_A": 2.48, "neighbours_A": {"Rh": [2.53, 2.53, 2.57, 2.59, 2.62, 2.62, 2.62, 2.62], "Al": [2.93, 2.93, 2.99, 2.99, 3.01, 3.03]}, "next_atom_beyond_those_A": 4.21, "Voronoi_volume_A3": 13.3}, "nearest_atom_to_that_site_now_A": 2.54, "P_to_that_A": 4.84, "over_the_lowest_form_eV": {"r²SCAN": 1.03}}, {"form": "H", "P": {"height_A": 2.35, "neighbours_A": {"Rh": [2.36, 2.36, 2.4, 2.44, 2.62, 2.64, 2.65, 2.69], "Al": [2.92, 2.93]}, "next_atom_beyond_those_A": 3.03, "Voronoi_volume_A3": 12.6, "from_the_nearest_Al_site_A": 0.16, "Bader_charge_e": -0.11}, "emptiest_Al_site_before_it_was_emptied": {"height_A": 0.0, "neighbours_A": {"Rh": [2.57, 2.59, 2.65, 2.65, 2.66, 2.66, 2.66, 2.66], "Al": [3.03, 3.03, 3.03, 3.03, 3.03, 3.03]}, "next_atom_beyond_those_A": 4.21, "Voronoi_volume_A3": 14.2}, "nearest_atom_to_that_site_now_A": 2.6, "P_to_that_A": 4.08, "over_the_lowest_form_eV": {"r²SCAN": 1.31}}], "main_hops": [{"hop": 1, "between_forms": ["C", "D"], "atoms_that_move_A": [["P", 2.52]], "P_at_the_top": {"height_A": 1.8, "neighbours_A": {"Rh": [2.14, 2.18, 2.21, 2.31]}, "next_atom_beyond_those_A": 3.11, "Voronoi_volume_A3": 15.9, "Bader_charge_e": 0.23}, "top_over_its_two_ends_eV": {"r²SCAN": [0.73, 0.67]}, "top_over_the_lowest_form_eV": {"r²SCAN": 0.87}}, {"hop": 2, "between_forms": ["E", "F"], "atoms_that_move_A": [["P", 2.56]], "P_at_the_top": {"height_A": 1.5, "neighbours_A": {"Rh": [2.19, 2.19, 2.19, 2.33]}, "next_atom_beyond_those_A": 3.04, "Voronoi_volume_A3": 15.9, "Bader_charge_e": 0.15}, "top_over_its_two_ends_eV": {"r²SCAN": [0.78, 0.37]}, "top_over_the_lowest_form_eV": {"r²SCAN": 1.33}}, {"hop": 3, "between_forms": ["D", "H"], "atoms_that_move_A": [["Al", 2.95]], "Al_at_the_top": {"height_A": 0.63, "neighbours_A": {"Rh": [2.3, 2.42, 2.43, 2.59], "Al": [2.47]}, "next_atom_beyond_those_A": 3.0, "Voronoi_volume_A3": 17.1, "Bader_charge_e": 1.85}, "top_over_its_two_ends_eV": {"r²SCAN": [2.09, 0.98]}, "top_over_the_lowest_form_eV": {"r²SCAN": 2.29}}, {"hop": 4, "between_forms": ["one that isn't listed", "one that isn't listed"], "atoms_that_move_A": [["Al", 2.9]], "Al_at_the_top": {"height_A": 1.23, "neighbours_A": {"Rh": [2.33, 2.37, 2.39, 2.4]}, "next_atom_beyond_those_A": 2.91, "Voronoi_volume_A3": 17.8, "Bader_charge_e": 1.97}, "top_over_the_lowest_form_eV": {"r²SCAN": 2.52}}, {"hop": 5, "between_forms": ["F", "G"], "atoms_that_move_A": [["Al", 2.89]], "Al_at_the_top": {"height_A": 1.18, "neighbours_A": {"Rh": [2.32, 2.32, 2.33, 2.38]}, "next_atom_beyond_those_A": 3.12, "Voronoi_volume_A3": 17.6, "Bader_charge_e": 1.99}, "top_over_its_two_ends_eV": {"r²SCAN": [1.62, 1.54]}, "top_over_the_lowest_form_eV": {"r²SCAN": 2.57}}], "lowest_route_along_[1-10]": {"hops_in_a_repeat": 10, "repeat_A": {"[1-10]": 4.21, "[11-1]": 0.0}, "highest_hop": 3, "migration_barrier_eV": {"r²SCAN": 2.29, "PBEsol": 2.07, "RPBE": 1.97}}, "lowest_route_along_[11-1]": {"hops_in_a_repeat": 12, "repeat_A": {"[1-10]": 0.0, "[11-1]": 5.16}, "highest_hop": 5, "migration_barrier_eV": {"r²SCAN": 2.57, "PBEsol": 2.33, "RPBE": 2.19}}}], "result": {"in the perfect crystal": {"migration_barrier_eV": {"r²SCAN": 2.43, "PBEsol": 2.34, "RPBE": 2.13}}, "along [1-10]": {"migration_barrier_eV": {"r²SCAN": 2.29, "PBEsol": 2.07, "RPBE": 1.97}}, "along [11-1]": {"migration_barrier_eV": {"r²SCAN": 2.57, "PBEsol": 2.33, "RPBE": 2.19}}, "segregation_energy_eV_negative_if_bound": {"r²SCAN": -0.48, "PBEsol": -0.25, "RPBE": -0.34}, "easiest_top_over_the_lowest_state_in_the_perfect_crystal_eV": {"r²SCAN": 1.81, "PBEsol": 1.82, "RPBE": 1.63}, "easiest_direction_less_the_perfect_crystal_eV": {"r²SCAN": -0.14, "PBEsol": -0.28, "RPBE": -0.16}, "agreement": "The methods agree on the sign. In r²SCAN, PBEsol and RPBE the migration barrier is lower along the boundary. They span 0.14 eV, or 50% of the largest.", "with_the_segregation_energy_counted": {"about": "That difference plus the segregation energy is the change in the activation energy of the flux that this defect carries, while it's dilute and in equilibrium with the perfect crystal. A strongly bound one soon fills its sites, and then gains less. Another defect may carry more.", "easiest_direction_less_the_perfect_crystal_eV": {"r²SCAN": -0.62, "PBEsol": -0.52, "RPBE": -0.5}, "agreement": "The methods agree on the sign. In r²SCAN, PBEsol and RPBE that flux has a lower activation energy along the boundary. They span 0.12 eV, or 19% of the largest."}, "log10_rates": {"about": "The common logarithm of (kT/h) exp(−E/kT), per second, with that migration barrier as E. The prefactor is assumed, and entropies and correlation are left out, so it may be off by a few powers of ten. It's for a defect that is already there.", "at_100_C": {"easiest direction": {"r²SCAN": -18.0, "PBEsol": -15.1, "RPBE": -13.7, "spread": 4.3}, "perfect crystal": {"r²SCAN": -19.9, "PBEsol": -18.7, "RPBE": -15.9, "spread": 4.0}}, "at_400_C": {"easiest direction": {"r²SCAN": -4.0, "PBEsol": -2.4, "RPBE": -1.6, "spread": 2.4}, "perfect crystal": {"r²SCAN": -5.0, "PBEsol": -4.4, "RPBE": -2.8, "spread": 2.2}}}}, "structures": {"of": "P in place of Al, with one Al vacancy, at the boundary, relaxed in r²SCAN", "cell_A": [[8.4246, 5.159, 0.0], [-8.4246, 5.159, 0.0], [0.0, 0.0, 29.5467]], "boundary_at_z_A": 14.77, "symbols": "Rh Rh Rh Rh Rh Rh Rh Rh Rh Rh Rh Rh Al Al Al Al Al Al Al Al Al Al Al Al Rh Rh Rh Rh Rh Rh Rh Rh Rh Rh Rh Rh Rh Rh Rh Rh Rh Rh Rh Rh Rh Rh Rh Rh Rh Rh Rh Rh Rh Rh Rh Rh Rh Rh Rh Rh Rh Rh Rh Rh Rh Rh Rh Rh Rh Rh Rh Rh Rh Rh Rh Rh Rh Rh Rh Rh Rh Rh Rh Rh Rh Rh Rh Rh Rh Rh Rh Rh Rh Rh Rh Rh Rh Rh Rh Rh Rh Rh Rh Rh Rh Rh Rh Rh Al Al Al Al Al Al Al Al Al Al Al Al Al Al Al Al Al Al Al Al Al Al Al Al Al Al Al Al Al Al Al Al Al Al Al Al Al Al Al Al Al Al Al Al Al Al Al Al Al Al Al Al Al Al Al Al Al Al Al Al Al Al Al Al Al Al Al Al Al Al Al Al Al Al Al Al Al Al Al Al Al Al P", "lowest_form_A": [[-2.11, 7.79, 0.0], [-4.21, 9.49, 1.37], [-4.21, 9.49, 28.17], [2.11, 2.63, 0.0], [0.0, 4.33, 1.37], [0.0, 4.33, 28.17], [2.11, 7.79, 0.0], [0.0, 9.49, 1.37], [0.0, 9.49, 28.17], [6.32, 7.79, 0.0], [4.21, 9.49, 1.37], [4.21, 9.49, 28.17], [-2.11, 5.2, 0.0], [-4.21, 6.93, 1.34], [-4.21, 6.93, 28.21], [2.11, 0.04, 0.0], [0.0, 1.77, 1.34], [0.0, 1.77, 28.21], [2.11, 5.2, 0.0], [0.0, 6.93, 1.34], [0.0, 6.93, 28.21], [6.32, 5.2, 0.0], [4.21, 6.93, 1.34], [4.21, 6.93, 28.21], [-2.1, 6.05, 2.51], [-4.21, 7.75, 3.78], [-2.1, 9.47, 4.96], [-4.21, 6.02, 6.19], [-2.1, 7.74, 7.4], [-4.21, 9.47, 8.6], [-2.09, 6.0, 9.83], [-4.2, 7.72, 10.99], [-2.08, 9.44, 12.25], [-4.2, 6.01, 13.42], [-2.23, 7.79, 14.77], [-4.2, 6.01, 16.13], [-2.09, 9.44, 17.29], [-4.21, 7.72, 18.56], [-2.09, 6.0, 19.72], [-4.21, 9.47, 20.95], [-2.1, 7.74, 22.15], [-4.21, 6.02, 23.36], [-2.1, 9.47, 24.59], [-4.21, 7.75, 25.77], [-2.1, 6.05, 27.03], [2.11, 0.9, 2.51], [0.0, 2.59, 3.78], [2.11, 4.31, 4.96], [0.0, 0.86, 6.18], [2.11, 2.58, 7.4], [0.01, 4.3, 8.6], [2.1, 0.85, 9.83], [0.0, 2.57, 11.0], [2.1, 4.28, 12.25], [0.05, 0.88, 13.4], [2.24, 2.63, 14.77], [0.05, 0.88, 16.15], [2.1, 4.28, 17.29], [0.0, 2.57, 18.54], [2.1, 0.85, 19.72], [0.01, 4.3, 20.94], [2.11, 2.58, 22.15], [0.0, 0.86, 23.36], [2.11, 4.31, 24.59], [0.0, 2.59, 25.77], [2.11, 0.9, 27.03], [2.11, 6.05, 2.51], [0.0, 7.75, 3.78], [2.11, 9.47, 4.96], [0.0, 6.02, 6.18], [2.11, 7.74, 7.39], [0.0, 9.46, 8.6], [2.12, 6.02, 9.82], [0.01, 7.73, 11.0], [2.11, 9.44, 12.27], [-0.04, 6.04, 13.4], [2.08, 7.73, 14.77], [-0.04, 6.04, 16.15], [2.11, 9.44, 17.28], [0.01, 7.73, 18.54], [2.12, 6.02, 19.72], [0.0, 9.46, 20.94], [2.11, 7.74, 22.15], [0.0, 6.02, 23.36], [2.11, 9.47, 24.58], [0.0, 7.75, 25.77], [2.11, 6.05, 27.03], [6.32, 6.06, 2.51], [4.21, 7.75, 3.78], [6.32, 9.47, 4.96], [4.22, 6.02, 6.18], [6.32, 7.74, 7.39], [4.22, 9.46, 8.61], [6.32, 6.02, 9.82], [4.22, 7.73, 11.03], [6.32, 9.44, 12.27], [4.22, 5.86, 13.39], [6.36, 7.73, 14.77], [4.22, 5.86, 16.15], [6.32, 9.44, 17.28], [4.22, 7.72, 18.52], [6.32, 6.02, 19.72], [4.22, 9.46, 20.93], [6.32, 7.74, 22.15], [4.22, 6.02, 23.37], [6.32, 9.47, 24.58], [4.21, 7.75, 25.77], [6.32, 6.06, 27.03], [-2.1, 8.62, 2.48], [-4.21, 5.18, 3.73], [-2.1, 6.89, 4.95], [-4.21, 8.61, 6.18], [-2.1, 5.16, 7.4], [-4.21, 6.88, 8.63], [-2.1, 8.6, 9.84], [-4.21, 10.27, 11.05], [-2.14, 6.9, 12.3], [-1.95, 10.35, 14.77], [-2.15, 6.9, 17.25], [-4.21, 10.27, 18.49], [-2.1, 8.6, 19.7], [-4.21, 6.88, 20.92], [-2.1, 5.16, 22.15], [-4.21, 8.61, 23.36], [-2.1, 6.89, 24.59], [-4.21, 5.18, 25.81], [-2.11, 8.62, 27.06], [2.11, 3.46, 2.48], [0.0, 0.02, 3.73], [2.11, 1.73, 4.95], [0.0, 3.45, 6.18], [2.11, 0.0, 7.4], [0.0, 1.71, 8.61], [2.12, 3.44, 9.84], [0.02, 5.14, 11.06], [2.16, 1.74, 12.3], [0.02, 3.42, 13.43], [1.97, 5.19, 14.77], [0.02, 3.42, 16.12], [2.16, 1.74, 17.25], [0.02, 5.14, 18.49], [2.12, 3.44, 19.7], [0.0, 1.71, 20.94], [2.11, 0.0, 22.15], [0.0, 3.45, 23.36], [2.11, 1.73, 24.59], [0.0, 0.02, 25.82], [2.11, 3.46, 27.06], [2.11, 8.62, 2.48], [0.0, 5.18, 3.73], [2.11, 6.89, 4.95], [0.0, 8.61, 6.18], [2.11, 5.16, 7.4], [0.01, 6.87, 8.61], [2.11, 8.6, 9.84], [-0.01, 10.3, 11.06], [2.12, 6.86, 12.31], [-0.01, 8.58, 13.43], [2.13, 10.32, 14.77], [-0.01, 8.58, 16.12], [2.12, 6.86, 17.24], [-0.01, 10.3, 18.49], [2.11, 8.6, 19.7], [0.01, 6.87, 20.94], [2.11, 5.16, 22.15], [0.0, 8.61, 23.36], [2.11, 6.89, 24.6], [0.0, 5.18, 25.82], [2.11, 8.62, 27.06], [6.32, 8.62, 2.48], [4.21, 5.18, 3.73], [6.32, 6.89, 4.95], [4.22, 8.61, 6.18], [6.32, 5.16, 7.4], [4.22, 6.88, 8.61], [6.32, 8.6, 9.84], [4.22, 10.31, 11.06], [6.32, 6.86, 12.31], [4.22, 8.54, 13.44], [6.31, 10.32, 14.77], [4.22, 8.54, 16.1], [6.32, 6.86, 17.24], [4.22, 10.31, 18.48], [6.32, 8.6, 19.7], [4.22, 6.88, 20.94], [6.32, 5.16, 22.15], [4.22, 8.61, 23.36], [6.32, 6.89, 24.6], [4.21, 5.18, 25.82], [6.32, 8.62, 27.06], [-4.21, 9.05, 14.77]], "top_of_the_easiest_route_A": [[-2.11, 7.79, 0.0], [-4.21, 9.49, 1.37], [-4.21, 9.49, 28.17], [2.11, 2.63, 0.0], [0.0, 4.33, 1.37], [0.0, 4.33, 28.17], [2.11, 7.79, 0.0], [0.0, 9.49, 1.37], [0.0, 9.49, 28.17], [6.32, 7.79, 0.0], [4.21, 9.49, 1.37], [4.21, 9.49, 28.17], [-2.11, 5.2, 0.0], [-4.21, 6.93, 1.34], [-4.21, 6.93, 28.21], [2.11, 0.04, 0.0], [0.0, 1.77, 1.34], [0.0, 1.77, 28.21], [2.11, 5.2, 0.0], [0.0, 6.93, 1.34], [0.0, 6.93, 28.21], [6.32, 5.2, 0.0], [4.21, 6.93, 1.34], [4.21, 6.93, 28.21], [-2.1, 6.07, 2.51], [-4.21, 7.77, 3.78], [-2.1, 9.5, 4.96], [-4.2, 6.06, 6.18], [-2.09, 7.79, 7.38], [-4.2, 9.52, 8.6], [-2.07, 6.09, 9.87], [-4.16, 7.78, 11.01], [-2.06, 9.38, 12.19], [-4.1, 6.16, 13.34], [-2.04, 7.64, 14.8], [-4.22, 5.86, 16.12], [-2.12, 9.34, 17.3], [-4.23, 7.63, 18.57], [-2.11, 5.95, 19.73], [-4.22, 9.4, 20.94], [-2.11, 7.69, 22.15], [-4.22, 5.98, 23.37], [-2.11, 9.44, 24.59], [-4.21, 7.73, 25.77], [-2.11, 6.04, 27.04], [2.11, 0.91, 2.51], [0.01, 2.61, 3.78], [2.11, 4.34, 4.96], [0.01, 0.9, 6.18], [2.12, 2.63, 7.39], [0.02, 4.36, 8.6], [2.12, 0.92, 9.83], [0.01, 2.64, 11.0], [2.13, 4.35, 12.28], [0.03, 0.92, 13.38], [2.08, 2.53, 14.81], [0.0, 0.75, 16.1], [2.1, 4.2, 17.3], [-0.02, 2.49, 18.54], [2.1, 0.78, 19.73], [-0.0, 4.24, 20.95], [2.1, 2.53, 22.16], [-0.0, 0.82, 23.37], [2.1, 4.28, 24.59], [-0.0, 2.57, 25.77], [2.1, 0.88, 27.03], [2.11, 6.07, 2.51], [0.0, 7.77, 3.78], [2.11, 9.5, 4.96], [0.01, 6.06, 6.18], [2.12, 7.79, 7.38], [0.02, 9.52, 8.6], [2.13, 6.07, 9.81], [-0.0, 7.79, 10.99], [2.13, 9.51, 12.27], [-0.11, 6.13, 13.32], [2.08, 7.72, 14.77], [0.02, 5.91, 16.12], [2.11, 9.35, 17.29], [0.0, 7.65, 18.54], [2.11, 5.95, 19.72], [-0.01, 9.4, 20.94], [2.1, 7.69, 22.16], [-0.0, 5.98, 23.37], [2.1, 9.44, 24.59], [-0.0, 7.73, 25.77], [2.1, 6.04, 27.03], [6.32, 6.07, 2.51], [4.22, 7.77, 3.78], [6.33, 9.5, 4.96], [4.22, 6.06, 6.18], [6.33, 7.79, 7.39], [4.23, 9.53, 8.59], [6.33, 6.08, 9.82], [4.23, 7.83, 10.97], [6.34, 9.55, 12.23], [4.14, 6.3, 13.32], [6.34, 7.71, 14.76], [4.21, 5.85, 16.09], [6.32, 9.35, 17.3], [4.21, 7.65, 18.53], [6.31, 5.95, 19.72], [4.21, 9.4, 20.94], [6.31, 7.69, 22.16], [4.21, 5.98, 23.37], [6.32, 9.44, 24.59], [4.21, 7.73, 25.77], [6.32, 6.04, 27.03], [-2.1, 8.63, 2.48], [-4.21, 5.2, 3.73], [-2.1, 6.92, 4.94], [-4.2, 8.65, 6.18], [-2.09, 5.22, 7.41], [-4.19, 6.94, 8.63], [-2.1, 8.67, 9.77], [-4.2, 10.36, 11.09], [-3.49, 9.46, 14.14], [-4.26, 8.35, 16.21], [-2.1, 6.78, 17.26], [-4.21, 10.23, 18.49], [-2.11, 8.53, 19.7], [-4.22, 6.81, 20.96], [-2.11, 5.11, 22.16], [-4.22, 8.57, 23.37], [-2.11, 6.86, 24.6], [-4.21, 5.16, 25.82], [-2.11, 8.61, 27.06], [2.11, 3.47, 2.48], [0.01, 0.04, 3.73], [2.12, 1.76, 4.95], [0.01, 3.49, 6.18], [2.12, 0.06, 7.39], [0.01, 1.77, 8.6], [2.14, 3.49, 9.86], [0.08, 5.17, 11.03], [2.14, 1.8, 12.33], [0.02, 3.48, 13.44], [2.12, 5.12, 14.74], [-0.0, 3.31, 16.11], [2.06, 1.61, 17.24], [-0.0, 5.07, 18.49], [2.09, 3.37, 19.71], [-0.01, 1.66, 20.94], [2.1, -0.05, 22.15], [-0.0, 3.41, 23.37], [2.1, 1.7, 24.6], [-0.0, -0.0, 25.82], [2.11, 3.45, 27.06], [2.11, 8.63, 2.48], [0.0, 5.2, 3.73], [2.11, 6.92, 4.95], [0.01, 8.65, 6.18], [2.12, 5.21, 7.39], [0.02, 6.93, 8.6], [2.11, 8.65, 9.83], [0.02, 10.38, 11.06], [2.05, 6.95, 12.26], [0.02, 8.71, 13.51], [2.11, 10.3, 14.77], [-0.01, 8.49, 16.14], [2.12, 6.78, 17.23], [-0.01, 10.23, 18.48], [2.1, 8.53, 19.71], [-0.0, 6.82, 20.94], [2.1, 5.11, 22.15], [-0.0, 8.57, 23.36], [2.1, 6.86, 24.6], [-0.0, 5.16, 25.82], [2.1, 8.61, 27.06], [6.32, 8.63, 2.48], [4.22, 5.2, 3.73], [6.33, 6.92, 4.95], [4.22, 8.65, 6.17], [6.33, 5.22, 7.39], [4.23, 6.94, 8.6], [6.34, 8.66, 9.83], [4.2, 10.36, 11.02], [6.34, 6.92, 12.31], [4.25, 8.78, 13.44], [6.34, 10.22, 14.83], [4.21, 8.41, 16.09], [6.31, 6.76, 17.19], [4.21, 10.22, 18.49], [6.31, 8.53, 19.71], [4.21, 6.81, 20.94], [6.31, 5.11, 22.15], [4.21, 8.56, 23.37], [6.32, 6.86, 24.6], [4.21, 5.16, 25.82], [6.32, 8.61, 27.06], [-2.14, 6.99, 12.42]]}, "run_times": ["search for forms and paths on the learned potential PET-MAD (191 atoms): 824 s on 16 vCPUs (AMD EPYC).", "r²SCAN relaxations of forms, paths and saddles in the DFT code, 10 runs (191 atoms): 17 to 94 s each on one H100.", "force constants on the learned potential PET-MAD, from which DFT's optimiser starts, 9 runs (191 atoms): 56 to 210 s each on 8 vCPUs (AMD EPYC, Intel Xeon).", "search for forms and paths on the learned potential PET-MAD, 9 runs (127 to 191 atoms): 2 to 350 s each on 8 vCPUs (AMD EPYC, Intel Xeon).", "r²SCAN single point, with a search for lower electronic states, in the DFT code, 17 runs (127 to 191 atoms): 32 to 62 s each on one H100.", "PBEsol stresses of the perfect crystal, for its lattice, in the DFT code (2 atoms): 10 s on 16 vCPUs (AMD EPYC).", "PBEsol single point, with a search for lower electronic states, in the DFT code, 6 runs (127 to 191 atoms): 18 to 23 s each on one H100.", "RPBE stresses of the perfect crystal, for its lattice, in the DFT code (2 atoms): 8 s on 16 vCPUs (AMD EPYC).", "RPBE single point, with a search for lower electronic states, in the DFT code, 6 runs (127 to 191 atoms): 19 to 27 s each on one H100.", "r²SCAN single point, with a search for lower electronic states, in the DFT code, 2 runs (128 to 192 atoms): 207 to 923 s each on 16 vCPUs (AMD EPYC).", "PBEsol single point, with a search for lower electronic states, in the DFT code, 2 runs (128 to 192 atoms): 87 to 437 s each on 16 vCPUs (AMD EPYC).", "RPBE single point, with a search for lower electronic states, in the DFT code, 2 runs (128 to 192 atoms): 80 to 378 s each on 16 vCPUs (AMD EPYC).", "r²SCAN relaxations of forms, paths and saddles in the DFT code, 4 runs (127 atoms): 202 to 375 s each on 8 vCPUs (AMD EPYC, AMD EPYC 9755)."]}